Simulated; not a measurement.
{"series": "Solutes and the host's own atoms diffusing along the coincidence interface of Mo(110) with Ru(0001)", "what_changes": "the moving element", "about": "These values are gathered from the members' own records, and the series may have further members that aren't given here. A pair of members is compared in the methods that have both. The methods disagree on it if two put it in opposite orders, each by more than any stated margin, and it's otherwise too close to tell if one is within that margin. Signs are counted likewise. A percentage is null where the mean size is within the margin. Agreement between methods doesn't show that they're right.", "quantities": [{"quantity": "activation energy in the easiest direction, in eV", "methods_and_checks": ["r²SCAN forms and saddles in the DFT code, from a learned potential's search, with the other methods as single points on those structures, scaled to their own lattices. They're at 0 K, with one defect in a small periodic cell. Each activation energy counts from the lowest state in its own cell, so an interface that binds the mover can have a higher one than the crystal and still carry more. H, B, C, N and O were made to travel only as interstitials. Guests weren't tried inside the liner or cap. This sort missed its lab check, of activation energies along wires' interfaces. Differences between liners or caps were off by 0.39 eV, or 128% of their measured size. Real liners and caps are often amorphous, and ours are crystals."], "members": [{"member": "H", "r²SCAN": 0.48, "PBEsol": 0.55, "RPBE": 0.46}, {"member": "B", "r²SCAN": 1.79, "PBEsol": 1.83, "RPBE": 1.68}, {"member": "C", "r²SCAN": 1.64, "PBEsol": 1.82, "RPBE": 1.6}, {"member": "N", "r²SCAN": 1.32, "PBEsol": 1.3, "RPBE": 1.18}, {"member": "O", "r²SCAN": 0.84, "PBEsol": 0.87, "RPBE": 0.79}, {"member": "F", "r²SCAN": 1.56, "PBEsol": 1.59, "RPBE": 1.65}, {"member": "Si", "note": "For Si as an interstitial, or on a site beside an interstitial Mo atom, at the interface: the host can rebuild around it into a structure that is 0.21 eV lower in r²SCAN, at the relaxations' settings. That was set aside, so its forms here are only metastable, and a route through rebuilt ones might have a lower top.", "r²SCAN": 3.62, "PBEsol": 3.53, "RPBE": 3.24}, {"member": "Cl", "r²SCAN": 2.95, "PBEsol": 3.03, "RPBE": 2.93}, {"member": "Ti", "r²SCAN": 3.66, "PBEsol": 3.65, "RPBE": 3.33}, {"member": "Mo's own atoms", "note": "For the Mo interstitial, at the interface: the host can rebuild around it into a structure that is 0.29 eV lower in r²SCAN, at the relaxations' settings. That was set aside, so its forms here are only metastable, and a route through rebuilt ones might have a lower top.", "r²SCAN": 3.31, "PBEsol": 3.18, "RPBE": 2.94}, {"member": "W", "r²SCAN": 3.8, "PBEsol": 3.71, "RPBE": 3.43}], "agreement": {"margin": 0.05, "all methods": {"on_each_member's_sign": {"agree": 11, "disagree": 0}, "on_each_pair's_order": {"agree": 50, "disagree": 0, "too_close_to_tell": 5}}, "PBEsol against r²SCAN": {"on_each_member's_sign": {"agree": 11, "disagree": 0}, "on_each_pair's_order": {"agree": 53, "disagree": 0, "too_close_to_tell": 2}, "mean_difference": 0.00818, "mean_absolute_difference_as_percent_of_the_mean_size": 3.1, "mean_absolute_difference_in_changes_between_members_as_percent_of_their_mean_size": 7.2}, "RPBE against r²SCAN": {"on_each_member's_sign": {"agree": 11, "disagree": 0}, "on_each_pair's_order": {"agree": 51, "disagree": 0, "too_close_to_tell": 4}, "mean_difference": -0.158, "mean_absolute_difference_as_percent_of_the_mean_size": 7.7, "mean_absolute_difference_in_changes_between_members_as_percent_of_their_mean_size": 13.8}}}, {"quantity": "segregation energy of the lowest state, in eV (negative where it's bound)", "methods_and_checks": ["r²SCAN forms and saddles in the DFT code, from a learned potential's search, with the other methods as single points on those structures, scaled to their own lattices. They're at 0 K, with one defect in a small periodic cell. Each activation energy counts from the lowest state in its own cell, so an interface that binds the mover can have a higher one than the crystal and still carry more. H, B, C, N and O were made to travel only as interstitials. Guests weren't tried inside the liner or cap. This sort missed its lab check, of activation energies along wires' interfaces. Differences between liners or caps were off by 0.39 eV, or 128% of their measured size. Real liners and caps are often amorphous, and ours are crystals."], "members": [{"member": "H", "r²SCAN": -0.51, "PBEsol": -0.55, "RPBE": -0.48}, {"member": "B", "r²SCAN": -1.99, "PBEsol": -1.93, "RPBE": -1.77}, {"member": "C", "r²SCAN": -1.24, "PBEsol": -1.23, "RPBE": -1.07}, {"member": "N", "r²SCAN": -0.88, "PBEsol": -0.83, "RPBE": -0.77}, {"member": "O", "note": "For O as an interstitial, in the perfect crystal: its path is nearly flat, and in r²SCAN, PBEsol and RPBE the point that the search took for its top lies under its lowest form, so the energies count from that point, and the barrier is the size of their difference.", "r²SCAN": -1.07, "PBEsol": -1.03, "RPBE": -0.93}, {"member": "F", "r²SCAN": -1.46, "PBEsol": -1.34, "RPBE": -1.35}, {"member": "Si", "note": "For Si as an interstitial, or on a site beside an interstitial Mo atom, at the interface: the host can rebuild around it into a structure that is 0.21 eV lower in r²SCAN, at the relaxations' settings. That was set aside, so its forms here are only metastable, and a route through rebuilt ones might have a lower top.", "r²SCAN": -0.58, "PBEsol": -0.55, "RPBE": -0.58}, {"member": "Cl", "r²SCAN": -1.38, "PBEsol": -1.18, "RPBE": -1.19}, {"member": "Ti", "r²SCAN": -0.11, "PBEsol": -0.05, "RPBE": -0.08}, {"member": "W", "r²SCAN": 0.01, "PBEsol": 0.01, "RPBE": 0.01}], "agreement": {"margin": 0.05, "all methods": {"on_each_member's_sign": {"agree": 8, "disagree": 0, "too_close_to_tell": 2}, "on_each_pair's_order": {"agree": 43, "disagree": 0, "too_close_to_tell": 2}}, "PBEsol against r²SCAN": {"on_each_member's_sign": {"agree": 8, "disagree": 0, "too_close_to_tell": 2}, "on_each_pair's_order": {"agree": 43, "disagree": 0, "too_close_to_tell": 2}, "mean_difference": 0.053, "mean_absolute_difference_as_percent_of_the_mean_size": 6.6, "mean_absolute_difference_in_changes_between_members_as_percent_of_their_mean_size": 9.9}, "RPBE against r²SCAN": {"on_each_member's_sign": {"agree": 9, "disagree": 0, "too_close_to_tell": 1}, "on_each_pair's_order": {"agree": 45, "disagree": 0}, "mean_difference": 0.1, "mean_absolute_difference_as_percent_of_the_mean_size": 10.8, "mean_absolute_difference_in_changes_between_members_as_percent_of_their_mean_size": 12.8}}}, {"quantity": "activation energy in the easiest direction less the perfect crystal's, in eV", "methods_and_checks": ["r²SCAN forms and saddles in the DFT code, from a learned potential's search, with the other methods as single points on those structures, scaled to their own lattices. They're at 0 K, with one defect in a small periodic cell. Each activation energy counts from the lowest state in its own cell, so an interface that binds the mover can have a higher one than the crystal and still carry more. H, B, C, N and O were made to travel only as interstitials. Guests weren't tried inside the liner or cap. This sort missed its lab check, of activation energies along wires' interfaces. Differences between liners or caps were off by 0.39 eV, or 128% of their measured size. Real liners and caps are often amorphous, and ours are crystals."], "members": [{"member": "H", "r²SCAN": 0.31, "PBEsol": 0.39, "RPBE": 0.3}, {"member": "B", "r²SCAN": 0.5, "PBEsol": 0.6, "RPBE": 0.48}, {"member": "C", "r²SCAN": 0.32, "PBEsol": 0.48, "RPBE": 0.36}, {"member": "N", "r²SCAN": 0.52, "PBEsol": 0.51, "RPBE": 0.5}, {"member": "O", "note": "For O as an interstitial, in the perfect crystal: its path is nearly flat, and in r²SCAN, PBEsol and RPBE the point that the search took for its top lies under its lowest form, so the energies count from that point, and the barrier is the size of their difference.", "r²SCAN": 0.81, "PBEsol": 0.8, "RPBE": 0.68}, {"member": "F", "r²SCAN": 0.99, "PBEsol": 0.94, "RPBE": 0.94}, {"member": "Si", "note": "For Si as an interstitial, or on a site beside an interstitial Mo atom, at the interface: the host can rebuild around it into a structure that is 0.21 eV lower in r²SCAN, at the relaxations' settings. That was set aside, so its forms here are only metastable, and a route through rebuilt ones might have a lower top.", "r²SCAN": -0.62, "PBEsol": -0.55, "RPBE": -0.55}, {"member": "Cl", "r²SCAN": -0.12, "PBEsol": -0.13, "RPBE": -0.06}, {"member": "Ti", "r²SCAN": -0.89, "PBEsol": -0.74, "RPBE": -0.77}, {"member": "Mo's own atoms", "note": "For the Mo interstitial, at the interface: the host can rebuild around it into a structure that is 0.29 eV lower in r²SCAN, at the relaxations' settings. That was set aside, so its forms here are only metastable, and a route through rebuilt ones might have a lower top.", "r²SCAN": -1.1, "PBEsol": -1.04, "RPBE": -1.02}, {"member": "W", "r²SCAN": -0.91, "PBEsol": -0.76, "RPBE": -0.78}], "agreement": {"margin": 0.05, "all methods": {"on_each_member's_sign": {"agree": 11, "disagree": 0}, "on_each_pair's_order": {"agree": 51, "disagree": 0, "too_close_to_tell": 4}}, "PBEsol against r²SCAN": {"on_each_member's_sign": {"agree": 11, "disagree": 0}, "on_each_pair's_order": {"agree": 51, "disagree": 0, "too_close_to_tell": 4}, "mean_difference": 0.0627, "mean_absolute_difference_as_percent_of_the_mean_size": 12.0, "mean_absolute_difference_in_changes_between_members_as_percent_of_their_mean_size": 9.9}, "RPBE against r²SCAN": {"on_each_member's_sign": {"agree": 11, "disagree": 0}, "on_each_pair's_order": {"agree": 52, "disagree": 0, "too_close_to_tell": 3}, "mean_difference": 0.0245, "mean_absolute_difference_as_percent_of_the_mean_size": 10.3, "mean_absolute_difference_in_changes_between_members_as_percent_of_their_mean_size": 10.4}}}, {"quantity": "activation energy of that mover's dilute flux in the easiest direction less the perfect crystal's, in eV (with the segregation energy counted)", "methods_and_checks": ["r²SCAN forms and saddles in the DFT code, from a learned potential's search, with the other methods as single points on those structures, scaled to their own lattices. They're at 0 K, with one defect in a small periodic cell. Each activation energy counts from the lowest state in its own cell, so an interface that binds the mover can have a higher one than the crystal and still carry more. H, B, C, N and O were made to travel only as interstitials. Guests weren't tried inside the liner or cap. This sort missed its lab check, of activation energies along wires' interfaces. Differences between liners or caps were off by 0.39 eV, or 128% of their measured size. Real liners and caps are often amorphous, and ours are crystals."], "members": [{"member": "H", "r²SCAN": -0.19, "PBEsol": -0.17, "RPBE": -0.17}, {"member": "B", "r²SCAN": -1.48, "PBEsol": -1.34, "RPBE": -1.29}, {"member": "C", "r²SCAN": -0.92, "PBEsol": -0.75, "RPBE": -0.71}, {"member": "N", "r²SCAN": -0.36, "PBEsol": -0.32, "RPBE": -0.27}, {"member": "O", "note": "For O as an interstitial, in the perfect crystal: its path is nearly flat, and in r²SCAN, PBEsol and RPBE the point that the search took for its top lies under its lowest form, so the energies count from that point, and the barrier is the size of their difference.", "r²SCAN": -0.26, "PBEsol": -0.23, "RPBE": -0.24}, {"member": "F", "r²SCAN": -0.47, "PBEsol": -0.4, "RPBE": -0.41}, {"member": "Si", "note": "For Si as an interstitial, or on a site beside an interstitial Mo atom, at the interface: the host can rebuild around it into a structure that is 0.21 eV lower in r²SCAN, at the relaxations' settings. That was set aside, so its forms here are only metastable, and a route through rebuilt ones might have a lower top.", "r²SCAN": -1.2, "PBEsol": -1.1, "RPBE": -1.14}, {"member": "Cl", "r²SCAN": -1.5, "PBEsol": -1.31, "RPBE": -1.25}, {"member": "Ti", "r²SCAN": -1.0, "PBEsol": -0.78, "RPBE": -0.85}, {"member": "W", "r²SCAN": -0.9, "PBEsol": -0.75, "RPBE": -0.78}], "agreement": {"margin": 0.05, "all methods": {"on_each_member's_sign": {"agree": 10, "disagree": 0}, "on_each_pair's_order": {"agree": 40, "disagree": 0, "too_close_to_tell": 5}}, "PBEsol against r²SCAN": {"on_each_member's_sign": {"agree": 10, "disagree": 0}, "on_each_pair's_order": {"agree": 41, "disagree": 0, "too_close_to_tell": 4}, "mean_difference": 0.113, "mean_absolute_difference_as_percent_of_the_mean_size": 13.6, "mean_absolute_difference_in_changes_between_members_as_percent_of_their_mean_size": 14.7}, "RPBE against r²SCAN": {"on_each_member's_sign": {"agree": 10, "disagree": 0}, "on_each_pair's_order": {"agree": 42, "disagree": 0, "too_close_to_tell": 3}, "mean_difference": 0.117, "mean_absolute_difference_as_percent_of_the_mean_size": 14.1, "mean_absolute_difference_in_changes_between_members_as_percent_of_their_mean_size": 16.6}}}]}